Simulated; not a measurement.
{"formula": "Cm4TiO4Se4", "space_group": "C2/m", "property": "Bader charges", "method": {"name": "r²SCAN, with Bader's analysis of the density", "program": "our DFT code", "known_error": "In our tests on over 100 crystals, our DFT code's and VASP's mean charges of an element differed by 0.01 e in the median, and by about 0.3 e at most, in perchlorates, where our DFT code's match a calculation with all the electrons."}, "notes": ["Sites are numbered by element in the order of the structure's list, and are given only where an element's atoms differ by 0.05 e or more.", "A Bader charge is not an oxidation state: in a salt it's usually smaller, and in an alloy it also counts how the atoms share the space.", "Our own script averages the atoms' charges, and gives any maximum of the density on a bond between two like atoms of a non-metal or metalloid to those atoms.", "The values leave out spin–orbit coupling.", "The remaining notes are on the crystal's structure and ground state.", "Nearly all the compounds of Cm from which the hull is built are copies of like elements' compounds, so a missing competing phase is likelier than usual.", "r²SCAN can choose the wrong magnetic order, or give one to a crystal that really has none."], "caution": "The crystal's structure or ground state is in some doubt; see the notes after the results.", "structure": {"cell": {"a": 16.139, "b": 3.803, "c": 9.78, "beta": 118.01}, "sites": [["Cm", "4i", 0.2241, 0, 0.3221], ["Cm", "4i", 0.4756, 0, 0.6681], ["Ti", "2a", 0, 0, 0], ["O", "4i", 0.0517, 0, 0.2188], ["O", "4i", 0.3171, 0, 0.5897], ["Se", "4i", 0.1159, 0, 0.6313], ["Se", "4i", 0.3818, 0, 0.9847]], "relaxed_in": "r²SCAN", "starting_structure": "a guess, made by putting other elements into another crystal's structure, with its cell estimated from like compounds, by learned potentials and a fit to DFT's volumes"}, "values": {"mean_charges_e": {"Cm": 1.98, "Ti": 1.98, "O": -1.31, "Se": -1.16}, "charges_of_unlike_sites_e": {"Cm1": 2.0, "Cm2": 1.95, "Se1": -1.24, "Se2": -1.08}, "mean_basin_volumes_Å3": {"Cm": 18.4, "Ti": 8.7, "O": 11.9, "Se": 33.7}}, "ground_state": {"method": "r²SCAN", "program": "our DFT code", "energy_above_hull_meV_per_atom": 0, "magnetic_order": "antiferromagnetic"}, "notes_on_the_results": {"notes": ["The remaining notes are on the crystal's structure and ground state.", "The ground state's band edges weren't searched for again with spin–orbit coupling, so its gap with that may be too wide.", "At its size, the gap in r²SCAN is typically 20 to 40% too narrow, by our tests, and can be under half the real one."]}, "run_times": {"this_property": ["Our DFT code, r²SCAN single point with Bader charges (26 atoms, 80 k-points, spin-polarised): 1.9 min on 16 vCPUs (Intel Xeon)."]}}